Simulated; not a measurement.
{"material": "Im-3m Nb(100) on R-3 Y₆WO₁₂(01-12)", "family": "metals on semiconductors and insulators", "design": {"substrate": "Y6WO12", "film": "Nb", "fit": 1}, "method": "One abrupt interface between two stoichiometric slabs in vacuum, at 0 K, with the film strained to the substrate. Indices are on the axes of each space group's standard setting. Each crystal was relaxed beforehand in r²SCAN+rVV10 in VASP. The learned potential PET-MAD ranked its faces and endings, and with D3 chose the arrangement, and but for magnetic metals and some other magnets set the film's thinning and inner displacements and each slab's far face, which DFT holds as they are. r²SCAN+rVV10 in our DFT code (PAW, 480 eV, dipole correction) relaxed up to 6 Å on each side of the interface, and the same atoms of each slab alone, for up to three pairs of endings. The values are those of the pair with the highest work of separation less the cost of its two cuts, which is the potential's less what the bare slabs gain in DFT. Band edges are those of the unstrained bulk crystals in HSE06, plus any spin–orbit shift from r²SCAN in VASP, lined up by the atoms' potentials in each slab's middle, and followed to the interface along any field there.", "check_against_measurements": {"summary": "The barriers were compared with published measurements on 249 pairs, whatever face was measured and with a pair's two barriers related by its measured gap, and were 0.45 eV off for electrons and 0.53 for holes (root mean square), with the largest misses on wide gaps. Their differences between two substrates under one metal beat predicting none, though for electrons only narrowly without the gaps of over 5 eV, but those between two metals on one substrate didn't: they were 0.44 eV off against 0.38, though 70% of those measured at 0.2 eV or more had the right sign. The works were compared with those of 62 pairs, mostly from liquid drops on ceramics or glass and then raised by 28% (the median by which the solid metals' calculated surface energies exceed their liquids' measured surface tensions), and were 0.76 J/m² too high on average, most of all on nitrides, SiC and diamond, and their differences were worse than predicting none (1.04 against 0.54 J/m²). The dipole is unchecked. Where two metals' barriers were calculated to differ by 0.65 eV or more, the measured difference was typically a third of that, so a ranking of metals is the calculation's, and may not hold in real contacts. The 25 electron barriers that were calculated at 0.6 eV or less, with 1.5 eV or more for holes, were 0.5 eV too low on average. About a fifth of the library was added after this comparison: most of its magnets, ordered alloys and semimetals, every crystal of over 24 atoms, and those with Pr, Nd or a noble gas. Eleven electron barriers with those metals, seven of them Cr's, were then 0.77 eV off, or 0.43 without Cr on BN, which was 2.2 eV too low. Three more were stopped unfinished.", "properties": {"electron barrier": {"bar": "missed, with an error in a change of substrate of 0.63 eV, against a bar of 0.40 and 1.31 for predicting no change", "least_change_taken_as_resolved": "0.65 eV"}, "hole barrier": {"bar": "missed, with an error in a change of substrate of 0.80 eV, against a bar of 0.40 and 1.71 for predicting no change", "least_change_taken_as_resolved": "0.8 eV"}}, "failed": {"a barrier's change between two metals on one substrate": "an error of 0.44 eV, against a bar of 0.40 and 0.38 for predicting no change", "work of separation": "an error in a change of 1.04 J/m², against a bar of 0.45 and 0.54 for predicting no change"}}, "known_limit": "Against measurements of liquid metals on crystals with a gap, this method's works of separation did worse than predicting no change. They are those of ideal, clean faces, and can be many times the measured ones, above all on diamond, SiC and nitrides.", "warnings": ["Nothing tests how far the two crystals would react in time, or whether this interface could be grown. Other faces, endings or oxygen contents can give very different values."], "caution": "Some of these results are doubtful; see the notes after them.", "substrate": {"formula": "Y6WO12", "space_group": "R-3", "lattice_lengths_A": [9.737, 9.737, 9.293], "face": "(01-12)", "cells_in_the_ending": 1, "outer_planes_before_relaxing": "O, Y at 0.6 Å, O at 1.0 Å, YO₂ at 1.5 Å (the cut goes through a plane of YO₂, and leaves it partly filled, with O)", "on_the_relaxed_bare_face": "each element's outermost atom lies at a depth of 0.0 Å for O, 0.8 Å for Y and 2.4 Å for W", "hse06_gap_eV": 4.42, "r2scan_rvv10_gap_without_spin_orbit_coupling_eV": 3.46, "spin_orbit_coupling_included": true, "bare_ionisation_energy_eV": 7.22, "bare_electron_affinity_eV": 2.8}, "film": {"formula": "Nb", "space_group": "Im-3m", "lattice_lengths_A": [3.294, 3.294, 3.294], "face": "(100)", "cells_in_the_ending": 1, "outer_planes_before_relaxing": "Nb, Nb at 1.6 Å", "note": "The lattice lengths are the unstrained crystal's, and the bare levels the strained film's.", "bare_work_function_eV": 3.82}, "fit": "6 cells of Nb(100) on 1 of Y₆WO₁₂(01-12), with [001] along [01-1-1], in 62.5 Å² and 137 atoms; the film is strained by −1.5% and −2.6% in the plane and +2.6% along its normal", "values": {"electron_barrier_eV": 0.41, "hole_barrier_eV": 4.0, "work_of_separation_J_per_m2": 1.93, "shortest_distance_across_A": 1.98, "interface_dipole_eV": 0.61}, "standard_errors": {"work_of_separation_J_per_m2": 0.03, "electron_barrier_eV": 0.05, "hole_barrier_eV": 0.05, "interface_dipole_eV": 0.96, "shortest_distance_across_A": 0.07}, "definitions": {"electron_barrier_eV": "The substrate's conduction edge less the Fermi level.", "hole_barrier_eV": "The Fermi level less the substrate's valence edge.", "work_of_separation_J_per_m2": "The energy to part the interface into two relaxed slabs, with the film still strained.", "shortest_distance_across_A": "The shortest distance between an atom of the substrate and one of the film.", "interface_dipole_eV": "How far joining raises the film's levels against the substrate's, from where a common vacuum level puts them.", "standard_errors": "Rough allowances for tied endings, a field in a slab, charge in r²SCAN's bands or a semimetal's gap on the k-mesh. They aren't statistical, and leave out the method's own error."}, "search": ["the learned potential PET-MAD, with D3's dispersion, relaxed 32 placings of 2 pairs of endings, and has a work of separation of 1.86 J/m² for this one", "Y₆WO₁₂ ends, before relaxing and in one cell of its face, in O, Y at 0.6 Å, O at 1.0 Å, YO₂ at 1.5 Å (the cut goes through a plane of YO₂, and leaves it partly filled, with O)"], "other_endings": ["in the same DFT with Y₆WO₁₂ ending in Y, O₂ at 0.7 Å, YO₂ at 1.2 Å, YO₂ at 2.0 Å, which ranks 0.23 J/m² behind: electron barrier 0.52 eV, hole barrier 3.90 eV, dipole +2.52 eV and work of separation 1.87 J/m², with a bare ionisation energy of 5.20 eV for Y₆WO₁₂ and Nb–O nearest across (its joined cell's furthest atom, of O, moved 0.67 Å; less sure, for a field in a slab)", "another pair of endings ties with the first, in this ranking or in the potential's alone, so its values could have come first"], "bonding": "shortest distance across 1.98 Å (Nb–O, the film's atom first); contacts within 1.17 times their covalent radii and 0.7 Å of both atoms' shortest: Nb–O 8.0 per nm² at 1.98–2.17 Å, Nb–Y 9.6 per nm² at 3.47–4.09 Å", "structure": {"cell_A": [[6.418, 0.0, 0.0], [0.0, 9.737, 0.0], [0.0, 0.0, 46.08]], "symbols": "O Y O O Y O Y O O W O O Y O Y O O O Y Y O O O Y O Y O O W O O Y O Y O O O Y Y O O O Y O Y O O W O O Y O Y O O O Y Y O O O Y O Y O O W O O Y O Y O O O Y Y O O O Y O Y O O W O O Y O Y O O Y O Nb Nb Nb Nb Nb Nb Nb Nb Nb Nb Nb Nb Nb Nb Nb Nb Nb Nb Nb Nb Nb Nb Nb Nb Nb Nb Nb Nb Nb Nb Nb Nb Nb Nb Nb Nb Nb Nb Nb Nb Nb Nb", "substrate_atoms": 95, "positions_from_the_learned_potential_A": [[6.12, 1.26, 7.02], [6.28, 9.09, 7.84], [2.11, 8.63, 8.05], [2.73, 1.65, 8.55], [0.54, 2.37, 8.53], [6.15, 7.04, 8.5], [1.65, 6.37, 9.24], [4.52, 9.27, 9.3], [3.72, 5.51, 9.45], [2.69, 9.72, 9.45], [1.42, 4.13, 9.48], [0.73, 0.43, 9.68], [3.49, 3.42, 9.9], [5.56, 2.81, 10.22], [4.87, 7.08, 10.33], [2.45, 8.14, 10.58], [3.17, 1.04, 11.03], [0.38, 6.11, 11.04], [5.49, 0.79, 11.33], [0.54, 4.03, 11.63], [5.74, 8.46, 11.93], [2.9, 3.75, 12.04], [3.76, 6.41, 12.45], [1.27, 7.48, 12.53], [0.5, 2.03, 12.56], [2.53, 1.45, 13.22], [5.38, 4.35, 13.36], [4.63, 0.78, 13.44], [3.52, 4.87, 13.53], [2.41, 8.96, 13.63], [1.66, 5.38, 13.7], [4.51, 8.29, 13.84], [0.1, 7.72, 14.47], [5.77, 2.28, 14.53], [3.3, 3.27, 14.6], [4.08, 5.95, 15.03], [1.27, 1.24, 15.12], [0.04, 5.7, 15.39], [1.55, 8.91, 15.74], [0.31, 3.63, 16.01], [3.92, 8.66, 16.1], [4.7, 1.6, 16.53], [2.23, 2.59, 16.6], [1.49, 6.89, 16.66], [3.49, 6.32, 17.29], [6.34, 9.22, 17.43], [5.6, 5.65, 17.51], [4.48, 0.0, 17.6], [3.37, 4.09, 17.7], [2.63, 0.51, 17.77], [5.48, 3.42, 17.91], [1.06, 2.85, 18.54], [0.32, 7.15, 18.6], [4.27, 8.14, 18.67], [5.05, 1.08, 19.1], [2.24, 6.11, 19.19], [1.01, 0.83, 19.46], [2.51, 4.04, 19.81], [1.28, 8.49, 20.08], [4.89, 3.79, 20.17], [5.67, 6.46, 20.6], [3.2, 7.46, 20.67], [2.46, 2.02, 20.73], [4.46, 1.45, 21.36], [0.89, 4.35, 21.5], [0.14, 0.78, 21.57], [5.45, 4.87, 21.67], [4.34, 8.96, 21.76], [3.59, 5.38, 21.84], [0.03, 8.29, 21.98], [2.02, 7.7, 22.64], [1.29, 2.28, 22.63], [5.23, 3.28, 22.76], [6.02, 5.97, 23.19], [3.2, 1.27, 23.27], [1.96, 5.68, 23.49], [3.44, 8.91, 23.84], [2.22, 3.62, 24.23], [5.77, 8.55, 24.33], [0.2, 1.62, 24.63], [4.17, 2.67, 24.74], [3.37, 6.85, 24.91], [5.4, 6.31, 25.36], [1.77, 9.25, 25.41], [1.06, 5.67, 25.63], [6.29, 0.06, 25.66], [5.31, 4.2, 25.69], [4.47, 0.59, 25.74], [0.94, 3.49, 26.04], [3.01, 2.74, 26.9], [2.03, 7.22, 26.68], [0.03, 8.39, 27.03], [0.42, 1.32, 27.15], [2.68, 0.62, 27.11], [3.67, 8.36, 27.5], [0.37, 5.55, 39.06], [5.18, 3.94, 37.53], [3.58, 5.56, 35.85], [5.19, 3.94, 34.16], [3.58, 5.59, 32.54], [5.22, 3.92, 30.94], [3.82, 5.52, 29.23], [0.37, 2.31, 39.06], [5.18, 0.69, 37.53], [3.58, 2.31, 35.85], [5.19, 0.69, 34.16], [3.56, 2.33, 32.45], [5.14, 0.72, 30.71], [3.63, 2.86, 28.88], [0.37, 8.8, 39.06], [5.18, 7.18, 37.53], [3.58, 8.81, 35.85], [5.19, 7.18, 34.16], [3.55, 8.84, 32.49], [5.23, 7.11, 30.89], [3.6, 8.6, 29.41], [3.58, 5.55, 39.06], [1.98, 3.94, 37.53], [0.37, 5.56, 35.85], [1.98, 3.94, 34.16], [0.41, 5.53, 32.51], [1.98, 3.91, 30.78], [0.37, 5.17, 29.2], [3.58, 2.31, 39.06], [1.98, 0.69, 37.53], [0.37, 2.31, 35.85], [1.98, 0.69, 34.16], [0.37, 2.24, 32.46], [1.96, 0.72, 30.61], [0.21, 2.17, 29.03], [3.58, 8.8, 39.06], [1.98, 7.18, 37.53], [0.37, 8.81, 35.85], [1.98, 7.18, 34.16], [0.37, 8.8, 32.46], [1.93, 7.08, 30.74], [0.25, 8.65, 29.17]], "relaxed_positions_A": [[6.12, 1.26, 7.02], [6.28, 9.09, 7.84], [2.11, 8.63, 8.05], [2.73, 1.65, 8.55], [0.54, 2.37, 8.53], [6.15, 7.04, 8.5], [1.65, 6.37, 9.24], [4.52, 9.27, 9.3], [3.72, 5.51, 9.45], [2.69, 9.72, 9.45], [1.42, 4.13, 9.48], [0.73, 0.43, 9.68], [3.49, 3.42, 9.9], [5.56, 2.81, 10.22], [4.87, 7.08, 10.33], [2.45, 8.14, 10.58], [3.17, 1.04, 11.03], [0.38, 6.11, 11.04], [5.49, 0.79, 11.33], [0.54, 4.03, 11.63], [5.74, 8.46, 11.93], [2.9, 3.75, 12.04], [3.76, 6.41, 12.45], [1.27, 7.48, 12.53], [0.5, 2.03, 12.56], [2.53, 1.45, 13.22], [5.38, 4.35, 13.36], [4.63, 0.78, 13.44], [3.52, 4.87, 13.53], [2.41, 8.96, 13.63], [1.66, 5.38, 13.7], [4.51, 8.29, 13.84], [0.1, 7.72, 14.47], [5.77, 2.28, 14.53], [3.3, 3.27, 14.6], [4.08, 5.95, 15.03], [1.27, 1.24, 15.12], [0.04, 5.7, 15.39], [1.55, 8.91, 15.74], [0.31, 3.63, 16.01], [3.92, 8.66, 16.1], [4.7, 1.6, 16.53], [2.23, 2.59, 16.6], [1.49, 6.89, 16.66], [3.49, 6.32, 17.29], [6.34, 9.22, 17.43], [5.6, 5.65, 17.51], [4.48, 0.0, 17.6], [3.37, 4.09, 17.7], [2.63, 0.51, 17.77], [5.48, 3.42, 17.91], [1.06, 2.85, 18.54], [0.32, 7.15, 18.6], [4.27, 8.14, 18.67], [5.05, 1.08, 19.1], [2.24, 6.11, 19.19], [1.01, 0.83, 19.46], [2.51, 4.04, 19.81], [1.28, 8.49, 20.08], [4.89, 3.79, 20.17], [5.67, 6.46, 20.6], [3.2, 7.46, 20.67], [2.46, 2.02, 20.73], [4.46, 1.45, 21.36], [0.89, 4.35, 21.5], [0.14, 0.78, 21.57], [5.45, 4.87, 21.67], [4.34, 8.96, 21.76], [3.59, 5.38, 21.84], [0.03, 8.29, 21.98], [2.04, 7.72, 22.63], [1.29, 2.29, 22.66], [5.25, 3.24, 22.72], [5.98, 5.94, 23.13], [3.21, 1.24, 23.26], [1.9, 5.69, 23.49], [3.5, 8.88, 23.89], [2.25, 3.65, 24.19], [5.83, 8.56, 24.32], [0.21, 1.69, 24.63], [4.21, 2.63, 24.66], [3.38, 6.79, 24.89], [5.26, 6.43, 25.87], [1.87, 9.3, 25.47], [0.91, 5.71, 25.53], [6.41, 0.09, 25.64], [5.22, 4.17, 25.95], [4.57, 0.58, 25.76], [1.03, 3.54, 26.1], [3.06, 2.69, 26.65], [2.0, 7.18, 26.64], [0.02, 8.31, 27.01], [0.6, 1.25, 27.14], [2.89, 0.65, 27.32], [3.71, 8.28, 27.38], [0.04, 5.18, 39.07], [4.86, 3.57, 37.55], [3.25, 5.19, 35.86], [4.86, 3.57, 34.17], [3.26, 5.16, 32.54], [4.83, 3.5, 30.84], [3.28, 5.32, 29.28], [0.04, 1.94, 39.07], [4.86, 0.32, 37.55], [3.25, 1.94, 35.86], [4.86, 0.32, 34.17], [3.23, 1.93, 32.54], [4.84, 0.41, 30.72], [4.46, 3.64, 27.81], [0.04, 8.43, 39.07], [4.86, 6.81, 37.55], [3.25, 8.44, 35.86], [4.86, 6.81, 34.17], [3.29, 8.43, 32.49], [5.0, 6.78, 30.97], [3.53, 8.21, 29.35], [3.25, 5.18, 39.07], [1.65, 3.57, 37.55], [0.04, 5.19, 35.86], [1.65, 3.57, 34.17], [0.09, 5.18, 32.52], [1.72, 3.44, 30.75], [0.12, 4.94, 29.29], [3.25, 1.94, 39.07], [1.65, 0.32, 37.55], [0.04, 1.94, 35.86], [1.65, 0.32, 34.17], [0.05, 1.93, 32.45], [1.71, 0.32, 30.7], [0.01, 1.97, 28.97], [3.25, 8.43, 39.07], [1.65, 6.81, 37.55], [0.04, 8.44, 35.86], [1.65, 6.81, 34.17], [0.08, 8.44, 32.48], [1.68, 6.8, 30.86], [0.07, 8.52, 29.17]], "largest_force_eV_per_A": 0.073}, "notes_on_the_results": {"warnings": ["Y₆WO₁₂'s bare levels, and so the dipole, are those of its partly filled plane, and may be far from a real surface's. So may the line-up, where the crystals hardly bond.", "The joined cell has rearranged, moving an atom of Nb in Nb by 2.5 Å, and another search could end elsewhere.", "The crystals have begun to react or mix, and the values include that. These atoms have lost at least half of their shortest bonds to their own crystal, and are bonded to the other: 1 Nb of Nb (from Nb to O)."]}, "run_times": ["structure search with the learned potential PET-MAD and D3 (137 atoms): 335 s on 16 vCPUs (AMD EPYC).", "r²SCAN+rVV10 potentials and edges of a bulk crystal in our DFT code (19 atoms): 6 s on 16 vCPUs (Intel Xeon).", "HSE06 band edges of a bulk crystal in our DFT code (19 atoms): 8 s on 60 vCPUs (AMD EPYC).", "r²SCAN+rVV10 relaxation of a slab in our DFT code (137 atoms): 1,128 s on 16 vCPUs (Intel Xeon).", "r²SCAN+rVV10 single point of a slab in our DFT code, 2 runs (137 atoms): 143 to 336 s each on 60 vCPUs (AMD EPYC, Intel Xeon).", "r²SCAN+rVV10 relaxation of a slab in our DFT code, 4 runs (95 to 137 atoms): 80 to 2,097 s each on 16 vCPUs (AMD EPYC, Intel Xeon).", "r²SCAN+rVV10 single point of a slab in our DFT code, 2 runs (95 atoms): 104 to 165 s each on 16 vCPUs (AMD EPYC, Intel Xeon).", "r²SCAN+rVV10 relaxation of a slab in our DFT code (42 atoms): 233 s on 16 vCPUs (Intel Xeon).", "r²SCAN+rVV10 single point of a slab in our DFT code (42 atoms): 227 s on 16 vCPUs (Intel Xeon)."]}